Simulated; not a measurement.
{"series": "Adsorption of HF on monoclinic HfO₂(001), beyond DFT", "what_changes": "how the surface is ended", "about": "These values are gathered from the members' own records, and the series may have further members that aren't given here. A pair of members is compared in the methods that have both. The methods disagree on it if two put it in opposite orders, each by more than any stated margin, and it's otherwise too close to tell if one is within that margin. Signs are counted likewise. A percentage is null where the mean size is within the margin. Agreement between methods doesn't show that they're right.", "quantities": [{"quantity": "adsorption energy, in eV", "methods_and_checks": ["Plane-wave PAW DFT, with one adsorbate in a periodic slab's cell. A learned potential proposed the poses, r²SCAN+rVV10 relaxed the best, and the other functionals took its lowest structure, which they relaxed again on metals and left as it was elsewhere, so another form may be lower in them. Each value is for the lowest structure found in which the adsorbate stays whole, counted from the clean slab and the free adsorbate, and is negative for binding. A member that reacted in every start, or in effect in its lowest structure, is missing. Reactions weren't searched for and no barrier was calculated, so a member with no remark on a lower product may be only metastable too. Members can also differ in their cell, as each one's coverage shows, and unlike surfaces in their slab's thickness and in how fully they're ended. The methods beyond DFT are single points on r²SCAN+rVV10's structures. The RPA takes the whole slab and PBEsol's orbitals, and rSE adds renormalised single excitations. A CCSD(T)-corrected value is RPA+rSE's on the slab, or failing that r²SCAN+rVV10's, plus CCSD(T)'s difference from it on a capped cluster."], "members": [{"member": "aminated monoclinic HfO₂(001), with 3.8 bridging NH₂ and 3.8 bridging OH per nm²", "note": "0.9 per nm²; H partly bonded to the surface's Hf at 2.75 Å, hydrogen-bonded; counted from a metastable form of the clean slab; the search also met a lower product of a reaction, at -2.19 eV in r²SCAN+rVV10; in r²SCAN+rVV10 its class is unchecked against measurements; in RPA+rSE its class is unchecked against measurements", "RPA+rSE": -0.41, "RPA": -0.28, "r²SCAN+rVV10": -0.49, "rev-vdW-DF2": -0.4, "RPBE-D3": -0.39, "HSE06-D3": -0.42, "ωB97M-V": -0.38}, {"member": "hydroxylated monoclinic HfO₂(001), with 7.6 bridging OH per nm²", "note": "0.9 per nm²; F bonded to the surface's Hf at 2.42 Å, hydrogen-bonded; the search also met a lower product of a reaction, at -1.67 eV in r²SCAN+rVV10; in r²SCAN+rVV10 its class is unchecked against measurements; in RPA+rSE its class is unchecked against measurements", "RPA+rSE": -0.73, "RPA": -0.54, "r²SCAN+rVV10": -0.79, "rev-vdW-DF2": -0.68, "RPBE-D3": -0.55, "HSE06-D3": -0.64, "ωB97M-V": -0.7}], "agreement": {"margin": 0.05, "all methods": {"on_each_member's_sign": {"agree": 2, "disagree": 0}, "on_each_pair's_order": {"agree": 1, "disagree": 0}}, "RPA against RPA+rSE": {"on_each_member's_sign": {"agree": 2, "disagree": 0}, "on_each_pair's_order": {"agree": 1, "disagree": 0}, "mean_difference": 0.16, "mean_absolute_difference_as_percent_of_the_mean_size": 28.1, "mean_absolute_difference_in_changes_between_members_as_percent_of_their_mean_size": 18.8}, "r²SCAN+rVV10 against RPA+rSE": {"on_each_member's_sign": {"agree": 2, "disagree": 0}, "on_each_pair's_order": {"agree": 1, "disagree": 0}, "mean_difference": -0.07, "mean_absolute_difference_as_percent_of_the_mean_size": 12.3, "mean_absolute_difference_in_changes_between_members_as_percent_of_their_mean_size": 6.2}, "rev-vdW-DF2 against RPA+rSE": {"on_each_member's_sign": {"agree": 2, "disagree": 0}, "on_each_pair's_order": {"agree": 1, "disagree": 0}, "mean_difference": 0.03, "mean_absolute_difference_as_percent_of_the_mean_size": 5.3, "mean_absolute_difference_in_changes_between_members_as_percent_of_their_mean_size": 12.5}, "RPBE-D3 against RPA+rSE": {"on_each_member's_sign": {"agree": 2, "disagree": 0}, "on_each_pair's_order": {"agree": 1, "disagree": 0}, "mean_difference": 0.1, "mean_absolute_difference_as_percent_of_the_mean_size": 17.5, "mean_absolute_difference_in_changes_between_members_as_percent_of_their_mean_size": 50.0}, "HSE06-D3 against RPA+rSE": {"on_each_member's_sign": {"agree": 2, "disagree": 0}, "on_each_pair's_order": {"agree": 1, "disagree": 0}, "mean_difference": 0.04, "mean_absolute_difference_as_percent_of_the_mean_size": 8.8, "mean_absolute_difference_in_changes_between_members_as_percent_of_their_mean_size": 31.2}, "ωB97M-V against RPA+rSE": {"on_each_member's_sign": {"agree": 2, "disagree": 0}, "on_each_pair's_order": {"agree": 1, "disagree": 0}, "mean_difference": 0.03, "mean_absolute_difference_as_percent_of_the_mean_size": 5.3, "mean_absolute_difference_in_changes_between_members_as_percent_of_their_mean_size": 0.0}}}]}